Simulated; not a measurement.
{"series": "Adsorption of OHx on hydroxylated wurtzite ZnO(0001), with 5.6 bridging OH per nm²", "what_changes": "the number of H", "about": "These values are gathered from the members' own records, and the series may have further members that aren't given here. A pair of members is compared in the methods that have both. The methods disagree on it if two put it in opposite orders, each by more than any stated margin, and it's otherwise too close to tell if one is within that margin. Signs are counted likewise. A percentage is null where the mean size is within the margin. Agreement between methods doesn't show that they're right.", "quantities": [{"quantity": "adsorption energy, in eV", "methods_and_checks": ["Plane-wave PAW DFT, with one adsorbate in a periodic slab's cell. A learned potential proposed the poses, r²SCAN+rVV10 relaxed the best, and the other functionals took its lowest structure, which they relaxed again on metals and left as it was elsewhere, so another form may be lower in them. Each value is for the lowest structure found in which the adsorbate stays whole, counted from the clean slab and the free adsorbate, and is negative for binding. A member that reacted in every start, or in effect in its lowest structure, is missing. Reactions weren't searched for and no barrier was calculated, so a member with no remark on a lower product may be only metastable too. Members can also differ in their cell, as each one's coverage shows, and unlike surfaces in their slab's thickness and in how fully they're ended."], "members": [{"member": "O", "note": "0.9 per nm²; O bonded to the surface's O at 1.48 Å, with 4 Zn–O bonds of the slab opened; its class is unchecked against measurements", "r²SCAN+rVV10": -2.37, "rev-vdW-DF2": -2.75, "RPBE-D3": -2.47, "HSE06-D3": -2.27, "ωB97M-V": -2.22}, {"member": "OH", "note": "0.9 per nm²; O bonded to the surface's Zn at 2.07 Å, with 2 Zn–O bonds of the slab opened; on a denser k-mesh than usual; this state may have a partly filled band, so its energy may depend more than usual on the coverage; its class is unchecked against measurements; its own record has a doubt", "r²SCAN+rVV10": -1.76, "rev-vdW-DF2": -1.94, "RPBE-D3": -1.77}, {"member": "H2O", "note": "0.9 per nm²; O bonded to the surface's Zn at 2.02 Å, hydrogen-bonded, with 4 Zn–O bonds of the slab opened; its class is unchecked against measurements", "r²SCAN+rVV10": -1.16, "rev-vdW-DF2": -1.1, "RPBE-D3": -1.22, "HSE06-D3": -1.19, "ωB97M-V": -1.05}], "agreement": {"margin": 0.05, "all methods": {"on_each_member's_sign": {"agree": 3, "disagree": 0}, "on_each_pair's_order": {"agree": 3, "disagree": 0}}, "rev-vdW-DF2 against r²SCAN+rVV10": {"on_each_member's_sign": {"agree": 3, "disagree": 0}, "on_each_pair's_order": {"agree": 3, "disagree": 0}, "mean_difference": -0.167, "mean_absolute_difference_as_percent_of_the_mean_size": 11.7, "mean_absolute_difference_in_changes_between_members_as_percent_of_their_mean_size": 36.4}, "RPBE-D3 against r²SCAN+rVV10": {"on_each_member's_sign": {"agree": 3, "disagree": 0}, "on_each_pair's_order": {"agree": 3, "disagree": 0}, "mean_difference": -0.0567, "mean_absolute_difference_as_percent_of_the_mean_size": 3.2, "mean_absolute_difference_in_changes_between_members_as_percent_of_their_mean_size": 7.4}, "HSE06-D3 against r²SCAN+rVV10": {"on_each_member's_sign": {"agree": 2, "disagree": 0}, "on_each_pair's_order": {"agree": 1, "disagree": 0}, "mean_difference": 0.035, "mean_absolute_difference_as_percent_of_the_mean_size": 3.7, "mean_absolute_difference_in_changes_between_members_as_percent_of_their_mean_size": 10.7}, "ωB97M-V against r²SCAN+rVV10": {"on_each_member's_sign": {"agree": 2, "disagree": 0}, "on_each_pair's_order": {"agree": 1, "disagree": 0}, "mean_difference": 0.13, "mean_absolute_difference_as_percent_of_the_mean_size": 7.4, "mean_absolute_difference_in_changes_between_members_as_percent_of_their_mean_size": 3.3}}}]}